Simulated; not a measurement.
{"film": "amorphous InGaZnO₄ (cooled at 270 K/ps)", "defect": "one F in place of an O", "series": "F atoms in place of O in amorphous InGaZnO₄ (cooled at 270 K/ps), from site to site", "method": "Plane-wave PAW DFT in our DFT code, at the one k-point (¼, ¼, ¼) and at the film's own fixed lattice. r²SCAN found the structures, with the middle of a smooth cutoff at 330 eV in the searches and then at 540 eV. HSE06, DD-PBE0 and HISS are single points at those structures, at 510 eV. DD-PBE0 has 1/ε∞ = 0.279 of exact exchange, by the film's calculated ε∞, and HISS is a double range-separated hybrid. An even number of electrons was relaxed without spin, and then tested for a lower magnetic state in r²SCAN, but not in the hybrids. \"HSE06, relaxed\" is no single point, but has each structure converged again in HSE06. At each charge DFT relaxed starting structures about the site. Where a first round of those gave a form of the wanted sort, with an even number of electrons, a learned potential proposed more. The lowest form of that sort was taken, which needn't be the lowest in the cell. Where hops were searched, it then settled, step by step, into any lower minimum that it reaches with its charge kept, either over less than 0.2 eV or, if that minimum is no hop away, by a way no higher than its lowest hop. The film wasn't annealed about it. At +1 it's the ion F⁻ at the chosen O's site, or within 2.5 Å of it. At −1, r²SCAN searched for a form that traps two further electrons on metals, of which one lies within 4.2 Å of that site or of the ion. Where there is none, or the level (+1/−1) lies over the conduction edge, it's a shallow donor as far as this search shows, and any such trap is at most metastable. Its starts had the ion at or beside its site, so that form and level are for an ion that has had no time to diffuse away. Parting into a neutral vacancy and a distant ion is often lower, and is estimated apart, where both were calculated. That adds the vacancy's formation energy to that of the added ion that is its cell's lowest in r²SCAN, with no interaction or barrier. Charge 0 wasn't searched, since all three traps of one electron that we tested gave it to the band in a larger cell. A hop moves the defect by over 1.5 Å, or changes which anions are bonded to each other. It keeps its charge all the way, and in r²SCAN has a barrier back of at least 0.15 eV. Ways on which the charge leaves for a band weren't aimed at, and don't count. A move of under 2.5 Å counts only if the ion both loses a metal and gains one. Changing places with an O was hardly searched. A hop may only cross the void that it's in, and leaving that can take several times as much, so the lowest doesn't show how mobile it is. Its hops were aimed at places between the film's atoms. Most leave its own site vacant, though an O may move in. Those by way of a second vacancy, which may be far lower, weren't searched. A hop's barrier is r²SCAN's highest saddle over the start, with no zero-point energy or correction for images. Where it has several, those within 0.1 eV of that one were tested too, and some lower ones, as where its prefactor is large. Its rate adds the waiting time over any of them that lengthens the wait by a quarter or more in some method. An untested one may still be the slowest. A rate is along that one way, and counts no time in any minimum but the start. A hop's end may fall further. A single hop may be undone, so these aren't the activation energies of diffusion. Climbing-image nudged elastic bands (NEBs) ran towards the likeliest neighbouring minima. A saddle was sought at each hump, and any that converged was relaxed down both sides, until saddles, or NEBs with no hump, joined the two ends, or a few rounds had run. The lowest hops found are given, with each sort of end in turn. Rates are from harmonic transition-state theory with quantum modes and no thermal expansion, times Skodje and Truhlar's tunnelling factor for a parabolic barrier. A prefactor is one saddle's rate divided by exp(−barrier/kT), so it includes the zero-point energy, which the barrier leaves out. Every method's rate has r²SCAN's prefactor, in which any other mode within 15 cm⁻¹ of zero counts as 15. The modes are the whole cell's, at the lower cutoff. Structures and charges are r²SCAN's. A way that was still unjoined after a few rounds of NEBs was dropped, unless those put it under every joined hop, in which case more were run. In, Ga and Zn count as bonded to O, F or N within 2.65, 2.35 and 2.5 Å, and to Cl within 0.35 more. Two anions are bonded within 2.1 Å, or 2.3 with Cl. A metal's count of O leaves out an added O₂. Its bond to O is broken or made if it passes that length by 0.15 Å on both sides.", "film's_making": "The film is modelled by 8 cubic, periodic and stoichiometric cells of 168 atoms, with no surface and no hydrogen of their own. A learned potential cooled each from a melt, at 270 K/ps from 1,900 to 700 K, at no pressure. r²SCAN relaxed the cells to zero pressure, though a cube keeps a shear stress of about 1 GPa, and aged them: it put a vacancy (neutral, and +2) or a proton at each O, or a hydride beside each metal atom, relaxed, undid that and relaxed again, and kept any form that was over 0.04 eV lower with no O–O or metal–metal bond. A wider search can still find lower ones. A sputtered or ALD film isn't made so, and its structure may differ.", "known_errors": "At 14 sites of seven such defects in two compositions, r²SCAN's search was repeated with about twice the starts and paths. Two, of F and Cl in an O's place, found lower starts and hadn't ended. Of the others' 14 lowest barriers, eight stayed within 0.05 eV, and six fell, by 3 to 23%, so a lower hop is often missed. Converged again in cells four times as large, in r²SCAN at the lower cutoff, 13 barriers moved by 0.06 eV (root mean square; 4% of their mean), and one of them by about 20%. Another, which moves 26 atoms, didn't converge there. At the same structures, 94 r²SCAN barriers, none of them O₂'s, differed in VASP by 0.05 eV (root mean square; 4% of their mean), and the oxide ion's by 9%. Against the RPA at the same structures, 131 barriers of F, Cl, N₂ and the oxide ion differed by 8% in r²SCAN, 4% in HSE06, 5% in DD-PBE0 and 14% in HISS (root mean squares, over their mean of 1.3 eV). These defects' prefactors weren't tested, and nor was the harmonic approximation.", "lab_check": "We know of no measured barrier or rate that is surely this defect's, so these values are unchecked.", "cell": {"atoms": "In24 Ga24 Zn24 O96", "side_Å": 12.91, "film's_density_g/cm³": 5.75}, "site": "cell 5, site 145 (In2Ga), an O that was chosen at random, apart from its cell's others, though its defect then led to a lower form of the cell", "charges": [{"charge": "+1", "start": {"it_is": "a fluoride ion", "its_anions": [{"atom": "F", "its_metals_(and_how_many_O_each_has)": "In at 2.08 Å (4 O), In at 2.21 Å (5 O)", "Bader_charge_e": -0.79}]}, "search": "36 relaxations at neighbouring places, 27 NEBs and 23 saddles, some of which may be the same", "hops": [{"hop": "F shifts within its site", "its_move_Å": 1.93, "its_metals": {"kept": "In", "lost": "In", "gained": "InGa"}, "from_its_site_at_the_start_and_the_end_Å": [1.4, 0.5], "an_O_ends_within_1_Å_of_where_it_was": false, "saddles_on_the_way": 2, "at_the_highest": "a rearrangement on the way", "film's_change": {"furthest_move": "F by 1.93 Å", "move_over_0.5_Å": "1 F, 4 O, 1 In and 1 Zn", "bonds_broken": "3 In–O, 1 Ga–O and 1 Zn–O", "bonds_made": "2 In–O, 1 Ga–O and 1 Zn–O"}, "saddle": {"its_unstable_mode_moves_most": "O", "its_anions": [{"atom": "F", "its_metals_(and_how_many_O_each_has)": "Ga at 2.01 Å (4 O), In at 2.18 Å (5 O), In at 2.20 Å (4 O)", "Bader_charge_e": -0.8}], "moving_O's_metals": "Ga at 1.85 Å (4 O), Zn at 1.89 Å (4 O)", "atoms_within_3.5_Å_of_the_moving_O_xyz": "O 0.00 0.00 0.00; Ga 1.16 1.12 -0.92; Zn -0.61 -1.28 1.26; F 2.11 -0.60 -1.34; Ga -1.73 1.63 -1.13; O -0.10 2.55 -0.83; In 2.48 -1.34 0.70; O 1.07 -2.22 1.84; O -3.13 1.04 -0.10; O -2.00 -2.59 0.64; O 1.15 1.34 -2.84; O 0.62 2.48 2.25; O -1.67 0.98 -2.86; O 2.91 1.80 -0.68", "imaginary_wavenumber_cm⁻¹": 145}, "end": {"it_is": "a fluoride ion", "its_anions": [{"atom": "F", "its_metals_(and_how_many_O_each_has)": "Ga at 1.97 Å (4 O), In at 2.19 Å (4 O), In at 2.26 Å (5 O)", "Bader_charge_e": -0.8}]}, "end_over_the_start_eV": {"r²SCAN": 0.93, "HSE06": 0.94, "DD-PBE0": 0.94, "HISS": 0.98, "HSE06, relaxed": 0.94}, "barrier_eV": {"r²SCAN": 1.15, "HSE06": 1.15, "DD-PBE0": 1.14, "HISS": 1.12, "HSE06, relaxed": 1.15}, "barrier's_range_across_methods": {"eV": 0.03, "percent_of_their_mean": 3}, "zero-point_change_eV": 0.03, "rates": {"100 °C": {"prefactor_THz": 1.0, "log10_of_the_rate_per_second": {"r²SCAN": -3.5, "HSE06": -3.5, "DD-PBE0": -3.3, "HISS": -3.1, "HSE06, relaxed": -3.5}, "range_in_decades": 0.5}, "250 °C": {"prefactor_THz": 1.2, "log10_of_the_rate_per_second": {"r²SCAN": 1.0, "HSE06": 1.0, "DD-PBE0": 1.1, "HISS": 1.3, "HSE06, relaxed": 1.0}, "range_in_decades": 0.3}, "400 °C": {"prefactor_THz": 1.3, "log10_of_the_rate_per_second": {"r²SCAN": 3.5, "HSE06": 3.5, "DD-PBE0": 3.6, "HISS": 3.7, "HSE06, relaxed": 3.5}, "range_in_decades": 0.3}}}], "barriers_of_the_other_hops_that_were_found,_in_r²SCAN_at_the_lower_cutoff_eV": [1.48, 2.65, 2.69, 3.03, 3.27, 3.86], "notes": ["While its hops were searched, it settled 0.39 eV under the first search's lowest form, in r²SCAN, and they start from there.", "r²SCAN's search also met a minimum 0.23 eV under the start, with the defect 4.6 Å away and 7 of the atoms moved by over 0.5 Å."]}], "note_on_the_runs": "A run of rough relaxations has up to four, with the time of all and the steps of the longest.", "run_times": ["rough r²SCAN relaxations of a search, in our DFT code, 10 runs (168 atoms): 404 to 741 s each on 4 vCPUs (AMD EPYC).", "rough r²SCAN bands, with their saddles and descents, in our DFT code, 27 runs (168 atoms): 221 to 7,691 s each on 4 vCPUs (AMD EPYC, Intel Xeon).", "r²SCAN saddle search and single point, in our DFT code (168 atoms): 772 s on 8 vCPUs (Intel Xeon).", "single points in HSE06, DD-PBE0, HISS, with the search for lower states, in our DFT code, 2 runs (168 atoms): 47 to 50 s each on one H100.", "HSE06 saddle search and single point, in our DFT code (168 atoms): 30 s on one H100.", "r²SCAN relaxation and single point, in our DFT code (168 atoms): 581 s on 8 vCPUs (Intel Xeon).", "HSE06 relaxation and single point, in our DFT code (168 atoms): 27 s on one H100.", "the whole cell's rough r²SCAN force constants, by finite differences, in our DFT code, 2 runs (168 atoms): 210 to 211 s each on one H100."]}